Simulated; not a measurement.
{"property": "wetting of a surface by a metal: the energies of its first pseudomorphic layers", "metal": "Re", "substrate": "Ta(110)", "series": ["Whole layers on Ta(110), by the metal", "Whole layers of Re, by the substrate"], "slab": "The slab was cut from the bulk crystal, and its lowest 2 atoms are held. Its cell has 8 atoms.", "method": "Plane-wave PAW DFT, with a dipole correction, a 17×15 k-mesh and 0.15 eV of Gaussian smearing, from which the energies are extrapolated to none. r²SCAN+rVV10 (cutoff 450 eV) chose the structures. PBEsol (420 eV), rev-vdW-DF2 (420 eV) and RPBE (420 eV) relaxed those again wherever they give a value, with no wider search. Each of these has its own lattice constant. In the DFT code each final energy had a search for lower electronic states with collinear spins, which doesn't try every magnetic order. There is no spin–orbit, zero-point or thermal term, and no vibrations were calculated. The free atom is in each method's lowest state, which needn't be the real atom's.", "search": "Each layer has one atom in the face's smallest cell. It was relaxed from each deep hollow of the best stack so far. Each method then relaxed the best again from a shifted start with no symmetry, while the other places may be saddles. The buried layer began as the first, with its atom and the substrate's top one swapped. The face's smallest cell allows nothing with a longer period, such as a slightly denser or looser layer, a dislocation, a ripple, or an alloy or antiferromagnetic order within a layer, any of which could lie lower. The clean face is unreconstructed too, which favours wetting where the real one reconstructs.", "definitions": "A layer's energy is the best stack's with it less the best without it, for each atom, over the unstrained bulk metal. If the first is negative, a whole layer is lower than large islands on this bare surface, so the metal wets it in equilibrium. If it's positive, this pseudomorphic layer alone doesn't wet.", "known_errors": "This method missed our own mark against measurements. In r²SCAN+rVV10 the first layer's sign gave the observed growth in 29 of 35 pairs, and wrongly said 'wets' in 1 and 'does not wet' in 5, while guessing that metals alone are wetted gets 29. Most of the latter misses are cobalt's. Real growth needn't be in equilibrium, and no nitride or carbide was among those pairs. On twelve of their own faces, metals' layers, which should be zero, were within 0.04 eV of it (about 1% of their cohesive energies). The smallest cell can hold a layer that isn't stable. Growing a stack layer by layer can miss a lower one. ", "layers'_energies_over_the_bulk_metal_eV": {"layer 1": {"r²SCAN+rVV10": 0.06, "PBEsol": 0.15, "rev-vdW-DF2": 0.11, "RPBE": 0.06}, "layer 2": {"r²SCAN+rVV10": 0.65, "PBEsol": 0.63, "rev-vdW-DF2": 0.61, "RPBE": 0.63}, "layer 3": {"r²SCAN+rVV10": 0.12, "PBEsol": 0.16, "rev-vdW-DF2": 0.16, "RPBE": 0.15}}, "agreement_on_the_sign": {"layer 1": "all 4 methods agree", "layer 2": "all 4 methods agree", "layer 3": "all 4 methods agree"}, "first_layer's_change_of_the_surface_energy_J_per_m2": {"r²SCAN+rVV10": 0.12, "PBEsol": 0.32, "rev-vdW-DF2": 0.23, "RPBE": 0.13}, "first_layer's_binding_against_free_atoms_eV": {"r²SCAN+rVV10": 7.9, "PBEsol": 8.64, "rev-vdW-DF2": 7.97, "RPBE": 6.98}, "first_layer_buried_under_the_substrate's_top_layer_over_lying_on_it_eV": {"r²SCAN+rVV10": -0.45, "PBEsol": -0.42, "rev-vdW-DF2": -0.39, "RPBE": -0.35}, "free_atom's_unpaired_electrons": {"r²SCAN+rVV10": 5.0, "PBEsol": 5.0, "rev-vdW-DF2": 5.0, "RPBE": 5.0}, "bulk_metal_cohesive_energy_eV": {"r²SCAN+rVV10": 7.96, "PBEsol": 8.79, "rev-vdW-DF2": 8.08, "RPBE": 7.04}, "in_r²SCAN+rVV10": {"surface_cell_ang": [[2.853, 0.0], [1.902, 2.69]], "bulk_metal": "hcp, with a = 2.752 Å and c = 4.453 Å", "principal_strains_of_the_layers_percent": {"against its own hcp (0001)": [19.7, -2.2], "against bcc (110) at the same volume per atom": [7.0, 7.0]}, "clean_slab": {"work_function_eV": 4.94}, "with 1 layer": {"neighbours_beneath_from_the_first_layer_up": ["2 Ta at 2.59 Å, and straight above Ta at a depth of 4.37 Å"], "bader_charges_from_the_first_layer_up_e": [-0.53], "Hirshfeld_moments_from_the_first_layer_up_muB": [0.0], "top_layer's_d_band_centre_within_-10_to_8_eV_of_the_Fermi_level_eV": -0.51, "work_function_eV": 4.62, "atoms_ang": ["Ta 0.000 0.000 2.000", "Ta 0.951 1.345 4.329", "Ta 0.001 0.000 6.643", "Ta 0.954 1.345 8.975", "Ta 0.006 -0.002 11.309", "Ta 0.960 1.341 13.641", "Ta 0.010 -0.004 15.953", "Ta 0.961 1.340 18.328", "Re 1.912 2.684 20.325"]}, "with 2 layers": {"neighbours_beneath_from_the_first_layer_up": ["2 Ta at 2.73 Å and 1 Ta at 3.17 Å, and straight above Ta at a depth of 4.48 Å", "2 Re at 2.59 Å and 1 Re at 2.67 Å"], "bader_charges_from_the_first_layer_up_e": [-0.31, -0.09], "Hirshfeld_moments_from_the_first_layer_up_muB": [0.0, 0.0], "top_layer's_d_band_centre_within_-10_to_8_eV_of_the_Fermi_level_eV": -0.62, "work_function_eV": 4.83, "atoms_ang": ["Ta 0.000 0.000 2.000", "Ta 0.951 1.345 4.329", "Ta 0.002 -0.002 6.640", "Ta 0.955 1.341 8.977", "Ta -0.001 -0.001 11.307", "Ta 0.952 1.341 13.636", "Ta 0.024 -0.020 15.963", "Ta 1.010 1.300 18.268", "Re 1.985 2.627 20.444", "Re 3.336 3.689 22.383"]}, "with 3 layers": {"neighbours_beneath_from_the_first_layer_up": ["2 Ta at 2.71 Å and 1 Ta at 3.13 Å, and straight above Ta at a depth of 4.48 Å", "2 Re at 2.64 Å and 1 Re at 3.08 Å, and straight above Ta at a depth of 4.21 Å", "1 Re at 2.54 Å and 2 Re at 2.63 Å"], "bader_charges_from_the_first_layer_up_e": [-0.46, 0.12, -0.1], "Hirshfeld_moments_from_the_first_layer_up_muB": [0.0, 0.0, 0.0], "top_layer's_d_band_centre_within_-10_to_8_eV_of_the_Fermi_level_eV": -0.65, "work_function_eV": 4.75, "atoms_ang": ["Ta 0.000 0.000 2.000", "Ta 0.951 1.345 4.329", "Ta -0.001 0.001 6.641", "Ta 0.948 1.347 8.977", "Ta -0.001 0.001 11.302", "Ta 0.954 1.343 13.637", "Ta 0.010 -0.006 15.959", "Ta 0.937 1.356 18.287", "Re 1.848 2.728 20.436", "Re 2.765 4.097 22.497", "Re 4.271 5.049 24.436"]}, "with the buried layer": {"top_atoms_ang": ["Ta 0.953 1.344 13.639", "Ta 0.002 -0.001 15.955", "Re 0.953 1.344 18.110", "Ta 1.904 2.689 20.184"]}}, "run_times": ["r²SCAN+rVV10 relaxation of a bulk metal in the DFT code, 2 runs (1 to 2 atoms): 12 to 15 s each on 8 vCPUs (AMD EPYC).", "r²SCAN+rVV10 relaxation of a clean slab (8 atoms): 150 s on 16 vCPUs (AMD EPYC).", "r²SCAN+rVV10 relaxation of whole layers, with the search for lower states, in the DFT code, 9 runs (9 to 11 atoms): 396 to 750 s each on 8 vCPUs (AMD EPYC, Intel Xeon).", "r²SCAN+rVV10 relaxation of whole layers from a shifted start, with no symmetry, in the DFT code, 4 runs (9 to 11 atoms): 75 to 187 s each on 8 vCPUs (AMD EPYC).", "PBEsol relaxation of a bulk metal in the DFT code, 2 runs (1 to 2 atoms): 8 to 9 s each on 8 vCPUs (AMD EPYC).", "PBEsol relaxation of a clean slab (8 atoms): 16 s on 16 vCPUs (AMD EPYC).", "PBEsol relaxation of whole layers, with the search for lower states, in the DFT code, 4 runs (9 to 11 atoms): 141 to 224 s each on 8 vCPUs (AMD EPYC).", "PBEsol relaxation of whole layers from a shifted start, with no symmetry, in the DFT code, 4 runs (9 to 11 atoms): 47 to 109 s each on 8 vCPUs (AMD EPYC).", "rev-vdW-DF2 relaxation of a bulk metal in the DFT code, 2 runs (1 to 2 atoms): 11 s each on 8 vCPUs (AMD EPYC).", "rev-vdW-DF2 relaxation of a clean slab (8 atoms): 24 s on 16 vCPUs (AMD EPYC).", "rev-vdW-DF2 relaxation of whole layers, with the search for lower states, in the DFT code, 4 runs (9 to 11 atoms): 131 to 245 s each on 8 vCPUs (AMD EPYC).", "rev-vdW-DF2 relaxation of whole layers from a shifted start, with no symmetry, in the DFT code, 4 runs (9 to 11 atoms): 54 to 133 s each on 8 vCPUs (AMD EPYC).", "RPBE relaxation of a bulk metal in the DFT code, 2 runs (1 to 2 atoms): 8 to 9 s each on 8 vCPUs (AMD EPYC).", "RPBE relaxation of a clean slab (8 atoms): 25 s on 16 vCPUs (AMD EPYC).", "RPBE relaxation of whole layers, with the search for lower states, in the DFT code, 4 runs (9 to 11 atoms): 145 to 251 s each on 8 vCPUs (AMD EPYC).", "RPBE relaxation of whole layers from a shifted start, with no symmetry, in the DFT code, 4 runs (9 to 11 atoms): 71 to 91 s each on 8 vCPUs (AMD EPYC).", "r²SCAN+rVV10 single point of a clean slab, with the search for lower states, in the DFT code (8 atoms): 138 s on 16 vCPUs (AMD EPYC).", "r²SCAN+rVV10 states of a free atom in the DFT code (1 atoms): 34 s on 8 vCPUs (AMD EPYC).", "PBEsol single point of a clean slab, with the search for lower states, in the DFT code (8 atoms): 59 s on 16 vCPUs (AMD EPYC).", "PBEsol states of a free atom in the DFT code (1 atoms): 11 s on 8 vCPUs (AMD EPYC).", "rev-vdW-DF2 single point of a clean slab, with the search for lower states, in the DFT code (8 atoms): 64 s on 16 vCPUs (AMD EPYC).", "rev-vdW-DF2 states of a free atom in the DFT code (1 atoms): 17 s on 8 vCPUs (AMD EPYC).", "RPBE single point of a clean slab, with the search for lower states, in the DFT code (8 atoms): 56 s on 16 vCPUs (AMD EPYC).", "RPBE states of a free atom in the DFT code (1 atoms): 10 s on 8 vCPUs (AMD EPYC)."]}